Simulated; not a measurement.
{"property": "how strain changes a point defect's energies", "host": "bixbyite Sc2O3", "formula": "Sc2O3", "defect": "Al on a site of Sc", "symbol": "Al_Sc", "method": "Plane-wave PAW DFT, in a supercell of 160 sites with one k-point away from Γ, Gaussian smearing of 0.01 eV and no symmetry, at 0 K and without vibrations, dispersion or spin–orbit coupling. Each charge starts from its own lowest site, structure and spin, which a search of many sites, rebonded shapes and random moves had found in r²SCAN and HSE06, without strain and with an older build. HSE06 relaxed the atoms to 0.005 eV/Å without strain, and to 0.01 at each strain of the series. DD-r²SCAN and r²SCAN each moved the atoms again, without strain. Each method has its own lattice and elastic constants, and its cutoff's middle is 510 eV in HSE06, 570 eV in DD-r²SCAN and 570 eV in r²SCAN. DD-r²SCAN is a dielectric-dependent global hybrid on r²SCAN, whose 23.5% of exact exchange is the inverse of r²SCAN's optical permittivity. Each relaxed cell was searched for lower electronic states, with an open shell's net spin held. A strained one starts from the unstrained structure and magnetic order, so another form may come lower under strain. Dipoles come from the stress less the perfect supercell's, averaged over the defect's own symmetry. Charged formation energies have Kumagai and Oba's correction, with r²SCAN's static permittivity and its slope in the strain. Their dipoles take the band edge's own slope, in place of the program's estimated offset.", "known_error": "Against measurements, and as a share of their mean size, HSE06 missed the volumes of 12 dopants in Si, Ge, GaAs and diamond by 20% on average, the pressure shifts of 16 levels in Si, Ge, GaAs and InP by 19%, and the traceless dipoles of 6 defects in Si and diamond by 26%, with every clear sign right. Most of those levels' shifts are largely the band's own. No other host was checked, and so no oxide or nitride.", "definitions": "Strain and stress are positive in tension. The conventional cell's a lies along x and its b in the plane of x and y, and tensors are listed as xx, yy, zz, yz, xz and xy. The elastic dipole is minus the formation energy's slope in the strain, with the atoms' chemical potentials fixed. The relaxation volume is that energy's slope in the pressure, where 1 Å³ is 6.24 meV/GPa. It's the crystal's change of volume at a fixed number of sites. An atom's listed neighbours are only its nearest, and may leave out bonds that are over about a tenth longer. A charged defect's values depend on where its electrons go, and have the Fermi level tied to the valence band's top unless they name the conduction band. Where a strain splits either edge, dipoles and slopes take its mean, while the series takes the highest valence state and the lowest conduction one. Under biaxial strain the crystal is a film on the named plane with a free face, and under uniaxial stress a bar along the named direction with free sides, both by linear elasticity. Slopes are for the printed orientation under each equivalent plane or direction. The series takes at each sign the one that lowers the energy most, as if the defect could turn. Each charge is oriented and turned by itself, so the difference of two charges' printed slopes needn't be a level's. The values hold only for the printed form and its copies under the host's symmetry. Any form on an unlike site or along an unlike bond wasn't strained, though it can lie close in energy and have slopes of the other sign.", "notes": ["All the methods share a supercell and k-point that needn't have the host's symmetry. Where an unpaired electron has nearly equal orbitals to choose from, that can pick one or turn the dipole."], "host_crystal": {"space_group": "Ia-3", "a_b_c_Å": {"HSE06": [9.825, 9.825, 9.825], "DD-r²SCAN": [9.799, 9.799, 9.799], "r²SCAN": [9.834, 9.834, 9.834]}, "volume_per_atom_Å3": {"HSE06": 11.85, "DD-r²SCAN": 11.76, "r²SCAN": 11.89}, "bulk_modulus_GPa": {"HSE06": 182, "DD-r²SCAN": 192, "r²SCAN": 182}, "elastic_constants_in_HSE06_GPa": {"C11": 292, "C12": 128, "C44": 95}, "band_gap_eV": {"HSE06": 5.71, "DD-r²SCAN": 6.73, "r²SCAN": 4.44}, "gap_under_pressure_meV_per_GPa": {"HSE06": 8.1, "DD-r²SCAN": 8.1, "r²SCAN": 8.3}, "dipole_to_add_per_unit_charge_for_the_conduction_band_in_HSE06_eV": [1.5, 1.5, 1.5, 0.0, 0.0, 0.0]}, "states": [{"charge": 1, "net_spin_μB": 1, "structure_in_HSE06": {"point_group_within_0.04_Å": "1", "in_words": "One Al has 5 O at 1.81 to 2.01 Å, and lies 0.23 Å from a site of Sc, which in the perfect crystal has 6 neighbours at a mean 2.12 Å. The host's other largest moves are O by 0.32 Å and O by 0.32 Å. The largest moments, in μB, are 0.73 on O.", "nearest_atoms_Å": ["Al 0.00 0.00 0.00", "O 0.78 -1.36 -0.92", "O -1.35 0.73 -1.12", "O 0.96 0.76 1.47", "O -1.03 -1.17 1.11", "O 1.22 1.21 -1.05", "O -1.77 1.46 1.41"]}, "Bader_charges_and_volumes_in_HSE06": "Al +2.57 e and 3.6 Å³; the perfect host's O -1.43 e and 14.1 Å³; the perfect host's Sc +2.14 e and 8.4 Å³", "elastic_dipole_eV": {"HSE06": [-6.8, -8.3, -5.3, 0.8, -0.8, -0.6], "DD-r²SCAN": [-7.2, -8.7, -5.8, 0.9, -0.9, -0.8], "r²SCAN": [-7.0, -8.8, -5.5, 0.9, -1.0, -0.5]}, "relaxation_volume_Å3": {"HSE06": -6.0, "DD-r²SCAN": -6.0, "r²SCAN": -6.3}, "relaxation_volume_with_the_Fermi_level_at_the_conduction_band_Å3": {"HSE06": -4.7, "DD-r²SCAN": -4.7, "r²SCAN": -4.9}, "slopes_of_the_formation_energy": {"meV_per_%_of_biaxial_strain": {"(0 0 1)": {"HSE06": 105, "DD-r²SCAN": 107, "r²SCAN": 109}, "(0 1 0)": {"HSE06": 48, "DD-r²SCAN": 52, "r²SCAN": 47}, "(1 0 0)": {"HSE06": 77, "DD-r²SCAN": 81, "r²SCAN": 80}}, "meV_per_%_of_strain_under_uniaxial_stress": {"[1 1 0]": {"HSE06": 47, "DD-r²SCAN": 51, "r²SCAN": 47}, "[1 -1 0]": {"HSE06": 33, "DD-r²SCAN": 31, "r²SCAN": 36}, "[1 0 -1]": {"HSE06": 8, "DD-r²SCAN": 9, "r²SCAN": 6}, "[1 0 1]": {"HSE06": 28, "DD-r²SCAN": 31, "r²SCAN": 30}, "[0 1 -1]": {"HSE06": 39, "DD-r²SCAN": 42, "r²SCAN": 41}, "[0 1 1]": {"HSE06": 19, "DD-r²SCAN": 21, "r²SCAN": 20}}}}, {"charge": 0, "net_spin_μB": 0, "structure_in_HSE06": {"point_group_within_0.1_Å": "-3", "in_words": "One Al has 6 O at 1.98 Å, and lies on a site of Sc, which in the perfect crystal has 6 neighbours at a mean 2.12 Å.", "nearest_atoms_Å": ["Al 0.00 0.00 0.00", "O 1.24 1.29 -0.83", "O -1.24 -1.29 0.83", "O 1.29 -0.83 1.24", "O -1.29 0.83 -1.24", "O -0.83 1.24 1.29", "O 0.83 -1.24 -1.29"]}, "Bader_charges_and_volumes_in_HSE06": "Al +2.58 e and 3.5 Å³", "elastic_dipole_eV": {"HSE06": [-9.4, -9.4, -9.4, 0.6, 0.6, 0.6], "DD-r²SCAN": [-10.1, -10.1, -10.1, 0.6, 0.6, 0.6], "r²SCAN": [-9.5, -9.5, -9.5, 0.4, 0.4, 0.4]}, "relaxation_volume_Å3": {"HSE06": -8.3, "DD-r²SCAN": -8.4, "r²SCAN": -8.3}, "slopes_of_the_formation_energy": {"meV_per_%_of_biaxial_strain": {"(0 0 1), (0 1 0), (1 0 0)": {"HSE06": 106, "DD-r²SCAN": 112, "r²SCAN": 104}}, "meV_per_%_of_strain_under_uniaxial_stress": {"[1 1 0], [1 0 1], [0 1 1]": {"HSE06": 33, "DD-r²SCAN": 36, "r²SCAN": 34}, "[1 -1 0], [1 0 -1], [0 1 -1]": {"HSE06": 48, "DD-r²SCAN": 50, "r²SCAN": 45}}}}, {"charge": -1, "net_spin_μB": 1, "structure_in_HSE06": {"point_group_within_0.04_Å": "1", "in_words": "One Al has 6 O at 1.90 to 2.00 Å, and lies on a site of Sc, which in the perfect crystal has 6 neighbours at a mean 2.12 Å.", "nearest_atoms_Å": ["Al 0.00 0.00 0.00", "O -0.77 -1.24 -1.22", "O 0.82 1.24 1.28", "O -1.24 1.28 -0.85", "O 1.24 -1.30 0.84", "O 1.30 0.84 -1.25", "O -1.31 -0.83 1.26"]}, "Bader_charges_and_volumes_in_HSE06": "Al +2.58 e and 3.5 Å³", "elastic_dipole_eV": {"HSE06": [-6.0, -6.2, -6.0, 0.9, -0.1, -1.3], "DD-r²SCAN": [-6.5, -6.8, -6.6, 0.9, -0.1, -1.3], "r²SCAN": [-6.1, -6.4, -6.2, 0.8, 0.1, -1.2]}, "relaxation_volume_Å3": {"HSE06": -5.3, "DD-r²SCAN": -5.6, "r²SCAN": -5.5}, "relaxation_volume_with_the_Fermi_level_at_the_conduction_band_Å3": {"HSE06": -6.6, "DD-r²SCAN": -6.9, "r²SCAN": -6.8}, "slopes_of_the_formation_energy": {"meV_per_%_of_biaxial_strain": {"(0 0 1)": {"HSE06": 69, "DD-r²SCAN": 75, "r²SCAN": 69}, "(0 1 0)": {"HSE06": 66, "DD-r²SCAN": 71, "r²SCAN": 66}, "(1 0 0)": {"HSE06": 70, "DD-r²SCAN": 76, "r²SCAN": 70}}, "meV_per_%_of_strain_under_uniaxial_stress": {"[1 1 0]": {"HSE06": 43, "DD-r²SCAN": 45, "r²SCAN": 41}, "[1 -1 0]": {"HSE06": 10, "DD-r²SCAN": 13, "r²SCAN": 11}, "[1 0 -1]": {"HSE06": 24, "DD-r²SCAN": 26, "r²SCAN": 26}, "[1 0 1]": {"HSE06": 26, "DD-r²SCAN": 28, "r²SCAN": 24}, "[0 1 -1]": {"HSE06": 38, "DD-r²SCAN": 40, "r²SCAN": 37}, "[0 1 1]": {"HSE06": 16, "DD-r²SCAN": 19, "r²SCAN": 17}}}}], "levels": [{"transition": "(+1/0)", "notes": ["These charges' lowest forms are different centres, on unlike sites. So this level and its shifts hold only if the defect can move from one to the other.", "In r²SCAN it lies outside the gap."], "above_the_valence_band_eV": {"HSE06": 0.49, "DD-r²SCAN": 1.04, "r²SCAN": -0.13}, "growth_of_its_distance_from_the_valence_band_meV_per_GPa": {"HSE06": -14, "DD-r²SCAN": -15, "r²SCAN": -13}, "growth_of_its_distance_from_the_conduction_band_meV_per_GPa": {"HSE06": 22, "DD-r²SCAN": 23, "r²SCAN": 21}}, {"transition": "(0/-1)", "notes": ["In r²SCAN it lies outside the gap."], "above_the_valence_band_eV": {"HSE06": 5.59, "DD-r²SCAN": 6.2, "r²SCAN": 4.69}, "growth_of_its_distance_from_the_valence_band_meV_per_GPa": {"HSE06": 18, "DD-r²SCAN": 18, "r²SCAN": 18}, "growth_of_its_distance_from_the_conduction_band_meV_per_GPa": {"HSE06": -10, "DD-r²SCAN": -10, "r²SCAN": -9}}], "agreement_of_the_methods": "Each of the defect's volumes and slopes has 3 methods. Of the 30 that aren't close to zero, they agree on every sign, and their range is a median 8% of the largest size. They agree on the order of the charges' volumes.", "series_in_HSE06": {"hydrostatic_pressure": {"volume_change_%": [-1.5, 0.0, 1.5], "pressure_GPa": [2.83, 0.0, -2.64], "band_gap_eV": [5.734, 5.712, 5.69], "charge_+1": {"change_in_formation_energy_meV": [-105, 0, 99], "the_same_at_the_conduction_band_meV": [-83, 0, 77], "mean_distance_from_Al_to_its_5_nearest_O_Å": [1.902, 1.911, 1.92]}, "charge_0": {"change_in_formation_energy_meV": [-145, 0, 138], "mean_distance_from_Al_to_its_6_nearest_O_Å": [1.966, 1.977, 1.987]}, "charge_-1": {"change_in_formation_energy_meV": [-96, 0, 88], "mean_distance_from_Al_to_its_6_nearest_O_Å": [1.958, 1.969, 1.979]}, "(+1/0)_between_different_centres_above_the_valence_band_eV": [0.451, 0.491, 0.53], "(0/-1)_above_the_valence_band_eV": [5.639, 5.59, 5.54]}, "biaxial_strain_on_(0 0 1)_unless_another_is_named": {"strain_%": [-2.0, -1.0, 0.0, 1.0, 2.0], "stress_GPa": [-6.55, -3.17, 0.0, 2.97, 5.76], "volume_change_per_unit_strain": 1.13, "band_gap_eV": [5.673, 5.697, 5.712, 5.649, 5.582], "rise_of_the_valence_top_beyond_its_mean_slope_meV": [67, 31, 0, 46, 92], "charge_+1": {"plane": ["(0 0 1)", "(0 0 1)", null, "(0 1 0)", "(0 1 0)"], "change_in_formation_energy_meV": [-184, -85, 0, 89, 172], "the_same_at_the_conduction_band_meV": [-223, -100, 0, 26, 42], "mean_distance_from_Al_to_its_5_nearest_O_Å": [1.898, 1.905, 1.911, 1.918, 1.925]}, "charge_0": {"change_in_formation_energy_meV": [-218, -108, 0, 104, 204], "mean_distance_from_Al_to_its_6_nearest_O_Å": [1.962, 1.969, 1.977, 1.985, 1.993]}, "charge_-1": {"plane": ["(1 0 0)", "(1 0 0)", null, "(0 1 0)", "(0 1 0)"], "change_in_formation_energy_meV": [-213, -102, 0, 20, 37], "mean_distance_from_Al_to_its_6_nearest_O_Å": [1.952, 1.96, 1.969, 1.977, 1.985]}, "(+1/0)_between_different_centres_above_the_valence_band_eV": [0.456, 0.468, 0.491, 0.506, 0.523], "(0/-1)_above_the_valence_band_eV": [5.596, 5.595, 5.59, 5.505, 5.423]}, "uniaxial_stress_along_[1 1 0]_unless_another_is_named": {"strain_%": [-1.0, 0.0, 1.0], "stress_GPa": [-2.39, 0.0, 2.29], "volume_change_per_unit_strain": 0.43, "band_gap_eV": [5.704, 5.712, 5.688], "rise_of_the_valence_top_beyond_its_mean_slope_meV": [15, 0, 18], "charge_+1": {"direction": ["[1 1 0]", null, "[1 0 -1]"], "change_in_formation_energy_meV": [-33, 0, 24], "the_same_at_the_conduction_band_meV": [-41, 0, 0], "mean_distance_from_Al_to_its_5_nearest_O_Å": [1.907, 1.911, 1.914]}, "charge_0": {"direction": ["[1 -1 0]", null, "[1 1 0]"], "change_in_formation_energy_meV": [-49, 0, 32], "mean_distance_from_Al_to_its_6_nearest_O_Å": [1.974, 1.977, 1.98]}, "charge_-1": {"direction": ["[1 1 0]", null, "[1 -1 0]"], "change_in_formation_energy_meV": [-60, 0, -10], "mean_distance_from_Al_to_its_6_nearest_O_Å": [1.966, 1.969, 1.972]}, "(+1/0)_between_different_centres_above_the_valence_band_eV": [0.476, 0.491, 0.499], "(0/-1)_above_the_valence_band_eV": [5.579, 5.59, 5.548]}}, "run_times": ["HSE06 relaxation and search for lower states of the perfect supercell, in the DFT code (160 atoms): 33 s on one H200.", "HSE06 relaxation and search for lower states, in the DFT code, 3 runs (160 atoms): 45 to 53 s each on one H100.", "HSE06 relaxations and searches for lower states under strain of the perfect supercell, in the DFT code, 7 runs (160 atoms): 60 to 115 s each on one H200.", "HSE06 relaxations and searches for lower states under strain, in the DFT code, 3 runs (160 atoms): 219 to 306 s each on one H100.", "DD-r²SCAN relaxation and search for lower states of the perfect supercell, in the DFT code (160 atoms): 51 s on one H200.", "DD-r²SCAN relaxation and search for lower states, in the DFT code, 3 runs (160 atoms): 49 to 70 s each on one H100.", "r²SCAN relaxation and search for lower states of the perfect supercell, in the DFT code (160 atoms): 311 s on 8 vCPUs (AMD EPYC).", "r²SCAN relaxation and search for lower states, in the DFT code, 3 runs (160 atoms): 296 to 713 s each on 8 vCPUs (Intel Xeon)."]}